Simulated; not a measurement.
{"material": "Pnma BaSi₂O₅(100) on F-43m ZnS(111)A", "family": "junctions of semiconductors and insulators", "design": {"substrate": "ZnS", "film": "BaSi2O5", "fit": 1}, "method": "One abrupt interface between two stoichiometric slabs in vacuum, at 0 K, with the film strained to the substrate. Indices are on the axes of each space group's standard setting. Each crystal was relaxed beforehand in r²SCAN+rVV10 in VASP. The learned potential PET-MAD ranked its faces and endings, and with D3 chose the arrangement, and but for magnetic metals and some other magnets set the film's thinning and inner displacements and each slab's far face, which DFT holds as they are. r²SCAN+rVV10 in our DFT code (PAW, 480 eV, dipole correction) relaxed up to 6 Å on each side of the interface, and the same atoms of each slab alone, for up to three pairs of endings. The values are those of the pair with the highest work of separation less the cost of its two cuts, which is the potential's less what the bare slabs gain in DFT. Band edges are those of the unstrained bulk crystals in HSE06, plus any spin–orbit shift from r²SCAN in VASP, lined up by the atoms' potentials in each slab's middle, and followed to the interface along any field there.", "check_against_measurements": {"summary": "The valence offsets were compared with published measurements on 103 pairs, whatever face was measured, and the conduction offsets on 40, many of them derived from measured gaps. They were 0.91 and 0.93 eV off (root mean square). Half of the valence offsets were within 0.38 eV, but 19 missed by over 1 eV, and the worst by 3.9 eV. Sorted afterwards, those with a face that is said to be made neutral by a partly filled plane, or with a warning of a field, did no better than predicting no change, and those with a gap of over 6 eV were about 1.2 eV off. The work and the dipole are unchecked. About a fifth of the library was added after this comparison: most of its magnets, ordered alloys and semimetals, every crystal of over 24 atoms, and those with Pr, Nd or a noble gas.", "properties": {"valence offset": {"bar": "missed, with a mean error in a change of 0.92 eV, against a bar of 0.35 and 1.76 for predicting no change", "least_change_taken_as_resolved": "0.95 eV"}, "conduction offset": {"bar": "missed, with a mean error in a change of 0.70 eV, against a bar of 0.35 and 1.42 for predicting no change", "least_change_taken_as_resolved": "0.95 eV"}}}, "known_limit": "Our DFT code often warns that a k-mesh, which is shifted off Γ, lacks the crystal's symmetry. For 107 bulk crystals with that warning, the HSE06 gaps were within 0.1 eV of VASP's. Its effect on the slabs is untested.", "warnings": ["Only those faces of BaSi₂O₅ that have small cells were tried, so it may have one of lower energy.", "Nothing tests how far the two crystals would react in time, or whether this interface could be grown. Other faces, endings or oxygen contents can give very different values."], "caution": "Some of these results are doubtful; see the notes after them.", "substrate": {"formula": "ZnS", "space_group": "F-43m", "lattice_lengths_A": [5.37, 5.37, 5.37], "face": "(111)A", "cells_in_the_ending": 4, "outer_planes_before_relaxing": "Zn₃, S₄ at 0.8 Å", "on_the_relaxed_bare_face": "each element's outermost atom lies at a depth of 0.0 Å for Zn and 0.1 Å for S", "hse06_gap_eV": 3.4, "r2scan_rvv10_gap_without_spin_orbit_coupling_eV": 2.7, "spin_orbit_coupling_included": true, "bare_ionisation_energy_eV": 5.96, "bare_electron_affinity_eV": 2.56}, "film": {"formula": "BaSi2O5", "space_group": "Pnma", "lattice_lengths_A": [13.518, 7.658, 4.581], "face": "(100)", "cells_in_the_ending": 1, "outer_planes_before_relaxing": "Ba, O₂ at 0.6 Å, Si₂O at 1.8 Å, O₂ at 2.4 Å", "on_the_relaxed_bare_face": "each element's outermost atom lies at a depth of 0.0 Å for Ba, 0.4 Å for O and 1.6 Å for Si", "note": "The lattice lengths are the unstrained crystal's, and the bare levels the strained film's.", "hse06_gap_eV": 6.68, "r2scan_rvv10_gap_without_spin_orbit_coupling_eV": 5.45, "spin_orbit_coupling_included": true, "bare_ionisation_energy_eV": 5.88, "bare_electron_affinity_eV": -0.8}, "fit": "3 cells of BaSi₂O₅(100) on 8 of ZnS(111)A, with [010] along [10-1], in 99.9 Å² and 272 atoms; the film is strained by −0.8% and −4.3% in the plane and +2.2% along its normal", "values": {"valence_offset_eV": -1.62, "conduction_offset_eV": 1.65, "work_of_separation_J_per_m2": 0.48, "shortest_distance_across_A": 2.04, "interface_dipole_eV": -1.71, "alignment": "straddling (type I), with the lower conduction edge in ZnS and the higher valence edge in ZnS"}, "standard_errors": {}, "definitions": {"valence_offset_eV": "The film's valence edge less the substrate's.", "conduction_offset_eV": "The film's conduction edge less the substrate's.", "work_of_separation_J_per_m2": "The energy to part the interface into two relaxed slabs, with the film still strained.", "shortest_distance_across_A": "The shortest distance between an atom of the substrate and one of the film.", "interface_dipole_eV": "How far joining raises the film's levels against the substrate's, from where a common vacuum level puts them."}, "search": ["the learned potential PET-MAD, with D3's dispersion, relaxed 32 placings of 2 pairs of endings, and has a work of separation of 0.51 J/m² for this one", "ZnS(111)A is made neutral by a partly filled outer plane, and ends, before relaxing and in 4 cells of its face, in Zn₃, S₄ at 0.8 Å", "BaSi₂O₅ ends, before relaxing and in one cell of its face, in Ba, O₂ at 0.6 Å, Si₂O at 1.8 Å, O₂ at 2.4 Å"], "other_endings": ["in the same DFT with ZnS ending in S, Zn₄ at 2.3 Å, which ranks 0.47 J/m² behind: valence offset +1.48 eV, conduction offset +4.76 eV, dipole +0.47 eV and work of separation 0.15 J/m², with a bare ionisation energy of 6.89 eV for ZnS and Ba–S nearest across (its joined cell's furthest atom, of S, moved 2.33 Å; less sure, for a rearranged joined cell and a rearranged bare slab)"], "bonding": "shortest distance across 2.04 Å (O–Zn, the film's atom first); contacts within 1.17 times their covalent radii and 0.7 Å of both atoms' shortest: O–Zn 2.0 per nm² at 2.04 Å, Ba–S 5.0 per nm² at 3.05–3.51 Å, Ba–Zn 3.0 per nm² at 3.31–3.42 Å", "structure": {"cell_A": [[7.595, 0.0, 0.0], [0.0, 13.155, 0.0], [0.0, 0.0, 57.6]], "symbols": "Zn S S S S Zn Zn Zn Zn S S S S Zn Zn Zn Zn S S S S Zn Zn Zn Zn S S S S Zn Zn Zn Zn S S S S Zn Zn Zn Zn S S S S Zn Zn Zn Zn S S S S Zn Zn Zn Zn S S S S Zn Zn Zn Zn S S S S Zn Zn Zn Zn S S S S Zn Zn Zn Zn S S S S Zn Zn Zn Zn S S S S Zn Zn Zn Zn S S S S Zn Zn Zn Zn S S S S Zn Zn Zn Zn S S S S Zn Zn Zn Zn S S S S Zn Zn Zn Ba O O O Si Si O O O O Si Si O O O Ba Ba O O O Si Si O O O O Si Si O O O Ba Ba O O O Si Si O O O O Si Si O O O Ba Ba O O O Si Si O O O O Si Si O O O Ba Ba O O O Si Si O O O O Si Si O O O Ba Ba O O O Si Si O O O O Si Si O O O Ba Ba O O O Si Si O O O O Si Si O O O Ba Ba O O O Si Si O O O O Si Si O O O Ba Ba O O O Si Si O O O O Si Si O O O Ba", "substrate_atoms": 128, "positions_from_the_learned_potential_A": [[7.59, 6.57, 6.64], [0.0, 4.47, 7.47], [1.97, 1.06, 7.46], [3.8, 4.39, 7.37], [5.62, 1.06, 7.45], [2.04, 5.41, 8.35], [3.8, 2.35, 8.35], [5.56, 5.41, 8.36], [7.59, 2.19, 8.04], [1.91, 5.48, 10.65], [3.8, 2.2, 10.65], [5.69, 5.48, 10.66], [7.59, 2.19, 10.45], [0.0, 0.03, 11.37], [5.72, 3.27, 11.36], [3.8, 0.0, 11.37], [1.87, 3.28, 11.36], [0.0, 0.0, 13.69], [5.7, 3.29, 13.69], [3.8, 0.0, 13.69], [1.9, 3.29, 13.69], [1.9, 1.1, 14.47], [0.0, 4.38, 14.47], [5.7, 1.1, 14.47], [3.8, 4.38, 14.47], [1.9, 1.1, 16.79], [0.0, 4.38, 16.79], [5.7, 1.1, 16.79], [3.8, 4.38, 16.79], [3.8, 2.19, 17.57], [1.9, 5.48, 17.57], [0.0, 2.19, 17.57], [5.7, 5.48, 17.57], [3.8, 2.19, 19.89], [1.9, 5.48, 19.89], [0.0, 2.19, 19.89], [5.7, 5.48, 19.89], [5.7, 3.29, 20.67], [0.0, 0.0, 20.67], [1.9, 3.29, 20.67], [3.8, 0.0, 20.67], [5.7, 3.29, 22.99], [0.0, 0.0, 22.99], [1.9, 3.29, 22.99], [3.8, 0.0, 22.99], [0.0, 4.38, 23.77], [1.9, 1.1, 23.77], [3.8, 4.38, 23.77], [5.7, 1.1, 23.77], [0.0, 4.35, 26.12], [1.87, 1.14, 26.11], [3.8, 4.41, 26.08], [5.73, 1.14, 26.1], [1.9, 5.43, 26.94], [3.8, 2.24, 26.82], [5.7, 5.43, 26.92], [0.0, 2.22, 27.14], [1.98, 5.51, 29.24], [3.79, 2.28, 29.16], [5.62, 5.52, 29.22], [7.59, 2.09, 29.43], [5.87, 3.4, 30.09], [0.0, 6.49, 29.45], [1.74, 3.37, 30.11], [3.8, 13.15, 6.64], [3.8, 11.04, 7.47], [5.77, 7.63, 7.46], [0.0, 10.96, 7.37], [1.82, 7.64, 7.45], [5.84, 11.99, 8.35], [7.59, 8.93, 8.35], [1.76, 11.98, 8.36], [3.8, 8.77, 8.04], [5.7, 12.06, 10.65], [7.59, 8.78, 10.65], [1.89, 12.06, 10.66], [3.8, 8.77, 10.45], [3.8, 6.61, 11.37], [1.92, 9.85, 11.36], [0.0, 6.58, 11.37], [5.67, 9.85, 11.36], [3.8, 6.58, 13.69], [1.9, 9.87, 13.69], [7.6, 6.58, 13.69], [5.7, 9.87, 13.69], [5.7, 7.67, 14.47], [3.8, 10.96, 14.47], [1.9, 7.67, 14.47], [0.0, 10.96, 14.47], [5.7, 7.67, 16.79], [3.8, 10.96, 16.79], [1.9, 7.67, 16.79], [0.0, 10.96, 16.79], [0.0, 8.77, 17.57], [5.7, 12.06, 17.57], [3.8, 8.77, 17.57], [1.9, 12.06, 17.57], [0.0, 8.77, 19.89], [5.7, 12.06, 19.89], [3.8, 8.77, 19.89], [1.9, 12.06, 19.89], [1.9, 9.87, 20.67], [3.8, 6.58, 20.67], [5.7, 9.87, 20.67], [0.0, 6.58, 20.67], [1.9, 9.87, 22.99], [3.8, 6.58, 22.99], [5.7, 9.87, 22.99], [0.0, 6.58, 22.99], [3.8, 10.96, 23.77], [5.7, 7.67, 23.77], [0.0, 10.96, 23.77], [1.9, 7.67, 23.77], [3.8, 10.97, 26.08], [5.69, 7.63, 26.08], [7.59, 10.95, 26.07], [1.9, 7.63, 26.08], [5.72, 12.1, 26.85], [0.0, 8.74, 26.75], [1.87, 12.1, 26.86], [3.8, 8.74, 26.81], [5.8, 12.14, 29.18], [0.0, 8.77, 29.12], [1.79, 12.14, 29.18], [3.8, 8.65, 29.15], [1.95, 9.93, 29.16], [3.79, 13.11, 29.02], [5.65, 9.93, 29.14], [0.04, 3.75, 50.96], [1.58, 5.78, 50.58], [6.09, 5.78, 50.57], [3.84, 6.86, 49.58], [5.34, 6.33, 49.29], [2.33, 6.32, 49.3], [1.45, 3.21, 48.75], [6.22, 3.22, 48.74], [2.45, 5.4, 47.95], [5.23, 5.42, 47.94], [6.11, 4.15, 47.41], [1.57, 4.14, 47.42], [0.04, 4.67, 47.1], [2.2, 3.55, 46.1], [5.49, 3.57, 46.08], [3.83, 5.9, 45.48], [0.03, 3.53, 44.3], [1.66, 5.88, 43.69], [5.97, 5.87, 43.7], [3.83, 4.78, 42.68], [5.35, 5.3, 42.37], [2.31, 5.3, 42.36], [1.43, 4.03, 41.84], [6.22, 4.03, 41.85], [2.43, 6.22, 41.02], [5.22, 6.22, 41.03], [6.1, 3.11, 40.51], [1.55, 3.1, 40.51], [0.03, 2.58, 40.19], [2.17, 3.67, 39.17], [5.46, 3.69, 39.19], [3.83, 5.72, 38.57], [0.03, 3.71, 37.39], [1.72, 5.66, 36.64], [5.93, 5.66, 36.64], [3.83, 6.82, 35.57], [5.35, 6.28, 35.31], [2.31, 6.28, 35.31], [1.42, 3.22, 34.74], [6.23, 3.22, 34.73], [2.4, 5.39, 33.91], [5.26, 5.4, 33.91], [6.13, 4.13, 33.38], [1.52, 4.12, 33.38], [0.03, 4.64, 33.03], [2.21, 3.5, 32.07], [5.44, 3.52, 32.06], [3.82, 6.28, 31.7], [0.04, 12.52, 50.96], [1.58, 1.39, 50.58], [6.09, 1.4, 50.57], [3.84, 2.48, 49.58], [5.34, 1.94, 49.29], [2.33, 1.94, 49.3], [1.45, 11.98, 48.75], [6.22, 11.99, 48.74], [2.45, 1.02, 47.95], [5.23, 1.03, 47.94], [6.11, 12.92, 47.41], [1.57, 12.91, 47.42], [0.04, 0.29, 47.1], [2.2, 12.32, 46.1], [5.49, 12.34, 46.08], [3.83, 1.52, 45.48], [0.03, 12.3, 44.3], [1.66, 1.49, 43.69], [5.97, 1.48, 43.7], [3.83, 0.39, 42.68], [5.35, 0.91, 42.37], [2.31, 0.91, 42.36], [1.43, 12.8, 41.84], [6.22, 12.8, 41.85], [2.43, 1.83, 41.02], [5.22, 1.84, 41.03], [6.1, 11.88, 40.51], [1.55, 11.87, 40.51], [0.03, 11.35, 40.19], [2.17, 12.44, 39.17], [5.46, 12.46, 39.19], [3.83, 1.33, 38.57], [0.03, 12.48, 37.39], [1.66, 1.52, 36.78], [6.0, 1.53, 36.78], [3.83, 2.61, 35.72], [5.35, 2.05, 35.44], [2.31, 2.05, 35.44], [1.43, 11.98, 35.06], [6.25, 11.97, 35.07], [2.45, 0.99, 34.21], [5.22, 0.98, 34.23], [6.15, 12.88, 33.72], [1.53, 12.89, 33.71], [0.04, 0.32, 33.47], [2.25, 12.32, 32.44], [5.42, 12.31, 32.45], [3.86, 1.28, 32.04], [0.04, 8.13, 50.96], [1.58, 10.16, 50.58], [6.09, 10.17, 50.57], [3.84, 11.25, 49.58], [5.34, 10.71, 49.29], [2.33, 10.71, 49.3], [1.45, 7.6, 48.75], [6.22, 7.61, 48.74], [2.45, 9.79, 47.95], [5.23, 9.8, 47.94], [6.11, 8.54, 47.41], [1.57, 8.53, 47.42], [0.04, 9.06, 47.1], [2.2, 7.94, 46.1], [5.49, 7.95, 46.08], [3.83, 10.29, 45.48], [0.03, 7.91, 44.3], [1.66, 10.26, 43.69], [5.97, 10.25, 43.7], [3.83, 9.16, 42.68], [5.35, 9.68, 42.37], [2.31, 9.68, 42.36], [1.43, 8.41, 41.84], [6.22, 8.41, 41.85], [2.43, 10.6, 41.02], [5.22, 10.61, 41.03], [6.1, 7.49, 40.51], [1.55, 7.49, 40.51], [0.03, 6.96, 40.19], [2.17, 8.06, 39.17], [5.46, 8.07, 39.19], [3.83, 10.1, 38.57], [0.03, 8.1, 37.39], [1.67, 10.11, 36.86], [5.99, 10.11, 36.87], [3.83, 11.25, 35.9], [5.35, 10.71, 35.56], [2.32, 10.71, 35.56], [1.4, 7.55, 34.85], [6.26, 7.55, 34.86], [2.45, 9.79, 34.23], [5.2, 9.79, 34.24], [6.14, 8.6, 33.61], [1.51, 8.6, 33.61], [0.03, 9.23, 33.44], [2.19, 8.15, 32.26], [5.46, 8.14, 32.26], [3.83, 10.38, 31.98]], "relaxed_positions_A": [[7.59, 6.57, 6.64], [0.0, 4.47, 7.47], [1.97, 1.06, 7.46], [3.8, 4.39, 7.37], [5.62, 1.06, 7.45], [2.04, 5.41, 8.35], [3.8, 2.35, 8.35], [5.56, 5.41, 8.36], [7.59, 2.19, 8.04], [1.91, 5.48, 10.65], [3.8, 2.2, 10.65], [5.69, 5.48, 10.66], [7.59, 2.19, 10.45], [0.0, 0.03, 11.37], [5.72, 3.27, 11.36], [3.8, 0.0, 11.37], [1.87, 3.28, 11.36], [0.0, 0.0, 13.69], [5.7, 3.29, 13.69], [3.8, 0.0, 13.69], [1.9, 3.29, 13.69], [1.9, 1.1, 14.47], [0.0, 4.38, 14.47], [5.7, 1.1, 14.47], [3.8, 4.38, 14.47], [1.9, 1.1, 16.79], [0.0, 4.38, 16.79], [5.7, 1.1, 16.79], [3.8, 4.38, 16.79], [3.8, 2.19, 17.57], [1.9, 5.48, 17.57], [0.0, 2.19, 17.57], [5.7, 5.48, 17.57], [3.8, 2.19, 19.89], [1.9, 5.48, 19.89], [0.0, 2.19, 19.89], [5.7, 5.48, 19.89], [5.7, 3.29, 20.67], [0.0, 0.0, 20.67], [1.9, 3.29, 20.67], [3.8, 0.0, 20.67], [5.7, 3.29, 22.99], [0.0, 0.0, 22.99], [1.9, 3.29, 22.99], [3.8, 0.0, 22.99], [0.0, 4.38, 23.77], [1.9, 1.1, 23.77], [3.8, 4.38, 23.77], [5.7, 1.1, 23.77], [0.0, 4.36, 26.12], [1.87, 1.14, 26.11], [3.8, 4.42, 26.08], [5.73, 1.14, 26.11], [1.9, 5.43, 26.94], [3.8, 2.24, 26.82], [5.71, 5.43, 26.93], [0.01, 2.22, 27.14], [1.99, 5.52, 29.24], [3.81, 2.28, 29.16], [5.63, 5.52, 29.24], [7.61, 2.09, 29.45], [5.87, 3.39, 30.09], [0.01, 6.49, 29.47], [1.75, 3.39, 30.1], [3.8, 13.15, 6.64], [3.8, 11.04, 7.47], [5.77, 7.63, 7.46], [0.0, 10.96, 7.37], [1.82, 7.64, 7.45], [5.84, 11.99, 8.35], [7.59, 8.93, 8.35], [1.76, 11.98, 8.36], [3.8, 8.77, 8.04], [5.7, 12.06, 10.65], [7.59, 8.78, 10.65], [1.89, 12.06, 10.66], [3.8, 8.77, 10.45], [3.8, 6.61, 11.37], [1.92, 9.85, 11.36], [0.0, 6.58, 11.37], [5.67, 9.85, 11.36], [3.8, 6.58, 13.69], [1.9, 9.87, 13.69], [7.6, 6.58, 13.69], [5.7, 9.87, 13.69], [5.7, 7.67, 14.47], [3.8, 10.96, 14.47], [1.9, 7.67, 14.47], [0.0, 10.96, 14.47], [5.7, 7.67, 16.79], [3.8, 10.96, 16.79], [1.9, 7.67, 16.79], [0.0, 10.96, 16.79], [0.0, 8.77, 17.57], [5.7, 12.06, 17.57], [3.8, 8.77, 17.57], [1.9, 12.06, 17.57], [0.0, 8.77, 19.89], [5.7, 12.06, 19.89], [3.8, 8.77, 19.89], [1.9, 12.06, 19.89], [1.9, 9.87, 20.67], [3.8, 6.58, 20.67], [5.7, 9.87, 20.67], [0.0, 6.58, 20.67], [1.9, 9.87, 22.99], [3.8, 6.58, 22.99], [5.7, 9.87, 22.99], [0.0, 6.58, 22.99], [3.8, 10.96, 23.77], [5.7, 7.67, 23.77], [0.0, 10.96, 23.77], [1.9, 7.67, 23.77], [3.8, 10.97, 26.08], [5.7, 7.63, 26.08], [7.6, 10.96, 26.07], [1.9, 7.63, 26.08], [5.73, 12.11, 26.85], [0.0, 8.74, 26.76], [1.87, 12.1, 26.85], [3.8, 8.74, 26.8], [5.82, 12.15, 29.18], [0.01, 8.77, 29.14], [1.78, 12.15, 29.18], [3.8, 8.65, 29.14], [1.96, 9.94, 29.16], [3.79, 13.1, 29.02], [5.65, 9.94, 29.14], [0.04, 3.74, 50.97], [1.58, 5.78, 50.58], [6.09, 5.78, 50.58], [3.83, 6.86, 49.59], [5.34, 6.33, 49.3], [2.33, 6.32, 49.31], [1.45, 3.21, 48.76], [6.21, 3.22, 48.75], [2.45, 5.4, 47.96], [5.23, 5.41, 47.94], [6.11, 4.15, 47.42], [1.57, 4.14, 47.42], [0.04, 4.67, 47.11], [2.2, 3.55, 46.1], [5.48, 3.57, 46.09], [3.83, 5.9, 45.49], [0.03, 3.53, 44.31], [1.66, 5.88, 43.69], [5.97, 5.86, 43.71], [3.83, 4.77, 42.69], [5.35, 5.3, 42.37], [2.31, 5.29, 42.37], [1.43, 4.03, 41.85], [6.22, 4.02, 41.86], [2.42, 6.21, 41.03], [5.22, 6.22, 41.04], [6.1, 3.1, 40.52], [1.55, 3.1, 40.51], [0.03, 2.58, 40.2], [2.17, 3.67, 39.18], [5.46, 3.69, 39.19], [3.83, 5.72, 38.57], [0.03, 3.71, 37.4], [1.73, 5.66, 36.66], [5.92, 5.66, 36.66], [3.83, 6.83, 35.57], [5.35, 6.28, 35.33], [2.3, 6.28, 35.32], [1.42, 3.22, 34.75], [6.23, 3.22, 34.75], [2.4, 5.39, 33.94], [5.25, 5.39, 33.94], [6.13, 4.12, 33.4], [1.52, 4.12, 33.4], [0.03, 4.65, 33.05], [2.21, 3.5, 32.08], [5.44, 3.51, 32.08], [3.82, 6.26, 31.72], [0.04, 12.51, 50.97], [1.58, 1.39, 50.58], [6.09, 1.39, 50.58], [3.83, 2.47, 49.59], [5.34, 1.94, 49.3], [2.33, 1.93, 49.31], [1.45, 11.98, 48.76], [6.21, 11.99, 48.75], [2.45, 1.01, 47.96], [5.23, 1.03, 47.94], [6.11, 12.92, 47.42], [1.57, 12.91, 47.42], [0.04, 0.28, 47.11], [2.2, 12.32, 46.1], [5.48, 12.34, 46.09], [3.83, 1.52, 45.49], [0.03, 12.3, 44.31], [1.66, 1.49, 43.69], [5.97, 1.48, 43.71], [3.83, 0.39, 42.69], [5.35, 0.91, 42.37], [2.31, 0.91, 42.37], [1.43, 12.8, 41.85], [6.22, 12.79, 41.86], [2.42, 1.83, 41.03], [5.22, 1.84, 41.04], [6.1, 11.87, 40.52], [1.55, 11.87, 40.51], [0.03, 11.35, 40.2], [2.17, 12.44, 39.18], [5.46, 12.46, 39.19], [3.83, 1.33, 38.57], [0.03, 12.48, 37.4], [1.66, 1.52, 36.8], [5.99, 1.53, 36.8], [3.83, 2.61, 35.72], [5.35, 2.05, 35.46], [2.3, 2.05, 35.45], [1.41, 11.98, 35.08], [6.25, 11.97, 35.08], [2.45, 0.98, 34.24], [5.21, 0.98, 34.24], [6.14, 12.88, 33.73], [1.52, 12.89, 33.73], [0.03, 0.32, 33.48], [2.25, 12.3, 32.47], [5.4, 12.3, 32.47], [3.83, 1.28, 32.04], [0.04, 8.13, 50.97], [1.58, 10.16, 50.58], [6.09, 10.16, 50.58], [3.83, 11.24, 49.59], [5.34, 10.71, 49.3], [2.33, 10.7, 49.31], [1.45, 7.59, 48.76], [6.21, 7.61, 48.75], [2.45, 9.78, 47.96], [5.23, 9.8, 47.94], [6.11, 8.54, 47.42], [1.57, 8.53, 47.42], [0.04, 9.05, 47.11], [2.2, 7.94, 46.1], [5.48, 7.95, 46.09], [3.83, 10.29, 45.49], [0.03, 7.91, 44.31], [1.66, 10.26, 43.69], [5.97, 10.25, 43.71], [3.83, 9.16, 42.69], [5.35, 9.68, 42.37], [2.31, 9.68, 42.37], [1.43, 8.41, 41.85], [6.22, 8.41, 41.86], [2.42, 10.6, 41.03], [5.22, 10.61, 41.04], [6.1, 7.49, 40.52], [1.55, 7.48, 40.51], [0.03, 6.96, 40.2], [2.17, 8.05, 39.18], [5.46, 8.07, 39.19], [3.83, 10.1, 38.57], [0.03, 8.09, 37.4], [1.66, 10.11, 36.88], [5.99, 10.11, 36.88], [3.83, 11.26, 35.9], [5.34, 10.71, 35.57], [2.31, 10.71, 35.57], [1.39, 7.55, 34.88], [6.26, 7.55, 34.88], [2.45, 9.78, 34.25], [5.2, 9.78, 34.25], [6.14, 8.59, 33.63], [1.51, 8.6, 33.63], [0.03, 9.23, 33.45], [2.2, 8.13, 32.29], [5.45, 8.12, 32.29], [3.83, 10.37, 31.99]], "largest_force_eV_per_A": 0.036}, "notes_on_the_results": {"warnings": ["ZnS's bare levels, and so the dipole, are those of its partly filled plane, and may be far from a real surface's. So may the line-up, where the crystals hardly bond."]}, "run_times": ["structure search with the learned potential PET-MAD and D3 (272 atoms): 847 s on 16 vCPUs (AMD EPYC).", "r²SCAN+rVV10 potentials and edges of a bulk crystal in our DFT code, 2 runs (2 to 32 atoms): 4 to 9 s each on 16 vCPUs (AMD EPYC).", "HSE06 band edges of a bulk crystal in our DFT code (2 atoms): 9 s on 16 vCPUs (Intel Xeon).", "HSE06 band edges of a bulk crystal in our DFT code (32 atoms): 20 s on 60 vCPUs (Intel Xeon).", "r²SCAN+rVV10 relaxation of a slab in our DFT code, 5 runs (128 to 272 atoms): 50 to 1,268 s each on 16 vCPUs (AMD EPYC, Intel Xeon).", "r²SCAN+rVV10 single point of a slab in our DFT code, 2 runs (272 atoms): 189 to 263 s each on 60 vCPUs (AMD EPYC, Intel Xeon).", "r²SCAN+rVV10 single point of a slab in our DFT code, 3 runs (128 to 144 atoms): 104 to 122 s each on 16 vCPUs (AMD EPYC)."]}